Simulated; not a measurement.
{"property": "energy of slip along a plane", "host": "Hf", "host_structure": "hcp", "slip": "slip by 1/3[-1 2 -1 0] on (1 0 -1 0)", "condition": "+2% of biaxial strain", "series": ["The slip by 1/3[-1 2 -1 0] on (1 0 -1 0) in hcp Hf, by biaxial strain"], "definition": "It's the generalised stacking-fault energy: the excess over the perfect crystal, for each unit of area, as the crystal above a plane slips on that below. Its highest value is the unstable fault energy, and isn't a dislocation's Peierls barrier. On the straight path the atoms and the cell relax only along the normal. Its second half mirrors its first. On the free path they also relax sideways, at right angles to the vector. No atom relaxes along the vector, and the plane keeps its smallest cell, so a lower route may exist. The strain lies in the fault's plane, and the crystal is free along the normal.", "method": "r²SCAN, with plane waves and PAW, in a leaning periodic cell of 16 atoms with no vacuum, and one slip plane in its 22 Å. The learned potential PET-MAD mapped 121 shifts, up to 1.1 Å to either side of the straight path, in the unstrained neutral crystal. Its lowest route gave the free path's starts. The plane waves faded out smoothly about a cutoff of 330 eV, with Gaussian smearing of 0.2 eV, and energies are taken to zero width. It was relaxed on 14×9×2 k-points, and its energy is on 26×17×4. The DFT code's search for lower electronic states ran on each final structure, and included magnetic ones. PBEsol, RPBE and LDA repeated the highest points as single points on r²SCAN's structures, at 300, 300 and 300 eV. The structures were scaled by 0.989 for PBEsol, 1.012 for RPBE and 0.977 for LDA, which brings the pure host to that functional's own volume. There is no spin–orbit coupling, and no vibration or temperature. Neighbours are listed out to 3.81 Å, or to 1.22 times the nearest one's distance if that is more.", "known_errors": "The energy of slip hasn't been checked against measurements. Cells half as long again moved six curves' tops by 0.3% on average. A search on a wider grid, with about four times the points, found no lower unbroken path for any of 20 curves drawn at random. The effect of strain or of carriers hasn't been checked against measurements.", "geometry_r2SCAN": {"vector_in_the_printed_cells_ang": [-3.262, 0.0, 0.0], "its_length_ang": 3.262, "gap_between_the_atomic_planes_ang": 1.867}, "straight_path": {"highest_energy_mJ_per_m2": {"r2SCAN": 496, "PBEsol": 452, "RPBE": 466, "LDA": 426}, "agreement": "The methods agree on the sign. They span 70, or 15% of their mean size.", "its_share_of_the_vector": 0.42, "steepest_slope_r2SCAN_GPa": 5.99, "curve_r2SCAN": {"share_of_the_vector": [0.083, 0.167, 0.25, 0.333, 0.417, 0.5], "energy_mJ_per_m2": [67.5, 221, 357, 464, 496, 492], "restoring_stress_GPa": [4.52, 5.65, 4.73, 2.48, 0.15, 0.0], "expansion_along_the_normal_ang": [0.01, 0.06, 0.12, 0.17, 0.2, 0.21], "shortest_distance_across_the_plane_ang": ["Hf–Hf 3.07", "Hf–Hf 3.02", "Hf–Hf 3.00", "Hf–Hf 2.98", "Hf–Hf 2.95", "Hf–Hf 2.94"]}, "at_the_highest_point_r2SCAN": {"on_the_coarser_mesh_mJ_per_m2": 496, "nearest_inequivalent_atoms": [{"element": "Hf", "height_ang": -4.65, "neighbours_ang": "2 Hf at 3.095, 2 Hf at 3.150, 2 Hf at 3.170, 4 Hf at 3.190, 2 Hf at 3.262"}, {"element": "Hf", "height_ang": -3.71, "neighbours_ang": "2 Hf at 3.078, 4 Hf at 3.190, 2 Hf at 3.204, 2 Hf at 3.225, 2 Hf at 3.262"}, {"element": "Hf", "height_ang": -2.02, "neighbours_ang": "1 Hf at 2.954, 2 Hf at 3.078, 2 Hf at 3.095, 4 Hf at 3.238, 2 Hf at 3.262"}, {"element": "Hf", "height_ang": -0.92, "neighbours_ang": "1 Hf at 2.954, 2 Hf at 3.225, 4 Hf at 3.238, 2 Hf at 3.262, 2 Hf at 3.447, 2 Hf at 3.696"}], "cell_ang": [[3.262, 0.0, 0.0], [0.0, 5.148, 0.0], [-1.359, 0.0, 22.045]], "atoms_ang": ["Hf 0.000 3.861 0.920", "Hf 1.631 1.287 1.797", "Hf 1.631 3.861 3.650", "Hf 0.000 1.287 4.553", "Hf 0.000 3.861 6.368", "Hf 1.631 1.287 7.311", "Hf 1.631 3.861 8.998", "Hf 0.000 1.287 10.092", "Hf 1.903 3.861 11.939", "Hf 0.272 1.287 13.034", "Hf 0.272 3.861 14.721", "Hf 1.903 1.287 15.664", "Hf 1.903 3.861 17.479", "Hf 0.272 1.287 18.382", "Hf 0.272 3.861 20.235", "Hf 1.903 1.287 21.111"]}}, "free_path": {"highest_energy_mJ_per_m2": {"r2SCAN": 465, "PBEsol": 432, "RPBE": 430, "LDA": 413}, "agreement": "The methods agree on the sign. They span 52, or 12% of their mean size.", "its_share_of_the_vector": 0.61, "curve_r2SCAN": {"share_of_the_vector": [0.083, 0.167, 0.25, 0.333, 0.417, 0.5, 0.583, 0.61, 0.667, 0.75, 0.833, 0.917], "energy_mJ_per_m2": [67.6, 220, 353, 449, 463, 452, 463, 465, 449, 353, 220, 67.6], "restoring_stress_GPa": [4.52, 5.6, 4.52, 1.91, -0.31, 0.0, 0.31, -0.09, -1.91, -4.52, -5.6, -4.52], "expansion_along_the_normal_ang": [0.01, 0.07, 0.12, 0.14, 0.16, 0.17, 0.16, 0.15, 0.14, 0.12, 0.07, 0.01], "move_to_the_side_ang": [0.0, -0.01, -0.07, -0.16, -0.25, -0.29, -0.25, -0.23, -0.16, -0.07, -0.01, 0.0], "shortest_distance_across_the_plane_ang": ["Hf–Hf 3.07", "Hf–Hf 3.02", "Hf–Hf 3.01", "Hf–Hf 2.99", "Hf–Hf 2.98", "Hf–Hf 2.97", "Hf–Hf 2.98", "Hf–Hf 2.98", "Hf–Hf 2.99", "Hf–Hf 3.01", "Hf–Hf 3.02", "Hf–Hf 3.07"]}, "at_the_highest_point_r2SCAN": {"on_the_coarser_mesh_mJ_per_m2": 465, "nearest_inequivalent_atoms": [{"element": "Hf", "height_ang": -4.62, "neighbours_ang": "2 Hf at 3.112, 1 Hf at 3.140, 2 Hf at 3.156, 2 Hf at 3.174, 1 Hf at 3.179, 2 Hf at 3.205, 2 Hf at 3.262"}, {"element": "Hf", "height_ang": -3.71, "neighbours_ang": "1 Hf at 3.094, 1 Hf at 3.120, 2 Hf at 3.156, 2 Hf at 3.191, 2 Hf at 3.198, 2 Hf at 3.205, 2 Hf at 3.262"}, {"element": "Hf", "height_ang": -1.97, "neighbours_ang": "1 Hf at 2.979, 1 Hf at 3.094, 2 Hf at 3.112, 1 Hf at 3.120, 2 Hf at 3.135, 2 Hf at 3.262, 2 Hf at 3.285"}, {"element": "Hf", "height_ang": -0.96, "neighbours_ang": "1 Hf at 2.979, 1 Hf at 3.121, 2 Hf at 3.135, 2 Hf at 3.198, 2 Hf at 3.262, 2 Hf at 3.285, 1 Hf at 3.476"}], "cell_ang": [[3.262, 0.0, 0.0], [0.0, 5.148, 0.0], [1.272, 0.233, 22.004]], "atoms_ang": ["Hf 3.262 3.853 0.933", "Hf 1.631 1.282 1.804", "Hf 1.631 3.850 3.663", "Hf 3.262 1.276 4.553", "Hf 3.262 3.874 6.386", "Hf 1.631 1.270 7.295", "Hf 1.631 3.828 9.035", "Hf 3.262 1.161 10.044", "Hf 1.272 4.207 11.968", "Hf 2.904 1.539 12.976", "Hf 2.904 4.098 14.716", "Hf 1.272 1.493 15.626", "Hf 1.272 4.092 17.458", "Hf 2.904 1.517 18.348", "Hf 2.904 4.085 20.208", "Hf 1.272 1.515 21.078"]}}, "perfect_crystal_r2SCAN": {"space_group": "P6_3/mmc (194)", "unstrained_cell_to_which_the_indices_refer": {"a_ang": 3.198, "b_ang": 3.198, "c_ang": 5.047, "alpha": 90.0, "beta": 90.0, "gamma": 120.0}, "bulk_modulus_at_fixed_shape_and_sites_GPa": 110, "stress_xx_yy_zz_GPa_tension_positive": [3.8, 4.3, 0.0], "atoms": [{"element": "Hf", "neighbours_ang": "4 Hf at 3.167, 6 Hf at 3.181, 2 Hf at 3.262"}]}, "run_times": ["r²SCAN relaxation of the perfect crystal, in the DFT code (2 atoms): 20 s on 8 vCPUs (AMD EPYC).", "a search of paths of slip on the learned potential PET-MAD (10 atoms): 21 s on 16 vCPUs (AMD EPYC).", "r²SCAN single points of the perfect crystal, in the DFT code (16 atoms): 296 s on 8 vCPUs (Intel Xeon).", "r²SCAN relaxations and single points along a slip, in the DFT code (16 atoms): 2,206 s on 16 vCPUs (Intel Xeon 6975P-C).", "r²SCAN relaxations and single points along a slip, in the DFT code, in which at least one calculation stopped for want of memory, 3 runs (16 atoms): 853 to 5,417 s each on 16 vCPUs (AMD EPYC, AMD EPYC 9755, Intel Xeon).", "PBEsol search for the perfect crystal's volume, in the DFT code (2 atoms): 12 s on 8 vCPUs (Intel Xeon).", "PBEsol single points on r²SCAN's structures, in the DFT code (16 atoms): 621 s on 16 vCPUs (Intel Xeon).", "RPBE search for the perfect crystal's volume, in the DFT code (2 atoms): 15 s on 8 vCPUs (Intel Xeon).", "RPBE single points on r²SCAN's structures, in the DFT code (16 atoms): 1,071 s on 16 vCPUs (Intel Xeon).", "LDA search for the perfect crystal's volume, in the DFT code (2 atoms): 11 s on 8 vCPUs (Intel Xeon).", "LDA single points on r²SCAN's structures, in the DFT code (16 atoms): 440 s on 16 vCPUs (Intel Xeon)."]}